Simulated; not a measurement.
{"series": "The 180° wall on (010), with the tetragonal pattern reversed and the polar layers in register, which is locally Pbca, moving so that the threefold oxygens pass through the cations' plane, into the next tetrahedron along c, in bulk HfO₂ that is strained across its polar axis", "what_changes": "the biaxial strain", "about": "These values are gathered from the members' own records, and the series may have further members that aren't given here. A pair of members is compared in the methods that have both. The methods disagree on it if two put it in opposite orders, each by more than any stated margin, and it's otherwise too close to tell if one is within that margin. Signs are counted likewise. A percentage is null where the mean size is within the margin. Agreement between methods doesn't show that they're right.", "quantities": [{"quantity": "the wall's energy, in mJ/m²", "methods_and_checks": ["Plane-wave PAW DFT at 0 K in the DFT code. r²SCAN+rVV10, r²SCAN and PBEsol each have their own structures, and the LDA and HSE06 are single points on the first's, scaled to their own lattices. No directly measured wall energy was found to check these against."], "members": [{"member": "−3%", "r²SCAN+rVV10": -100.6, "r²SCAN": -91.5, "PBEsol": -88.8, "LDA": -94.6, "HSE06": -84.2}, {"member": "−2%", "r²SCAN+rVV10": -78.8, "r²SCAN": -69.7, "PBEsol": -68.5, "LDA": -74.0, "HSE06": -62.5}, {"member": "−1%", "r²SCAN+rVV10": -58.6, "r²SCAN": -48.8, "PBEsol": -49.7, "LDA": -55.8, "HSE06": -41.7}, {"member": "0%", "r²SCAN+rVV10": -38.5, "r²SCAN": -27.4, "PBEsol": -31.4, "LDA": -39.1, "HSE06": -20.8}, {"member": "+1%", "r²SCAN+rVV10": -16.9, "r²SCAN": -3.2, "PBEsol": -11.7, "LDA": -22.4, "HSE06": 3.3}, {"member": "+2%", "r²SCAN+rVV10": 9.4, "r²SCAN": 27.7, "PBEsol": 11.9, "LDA": -4.2, "HSE06": 33.8}], "agreement": {"margin": 2.0, "all methods": {"on_each_member's_sign": {"agree": 4, "disagree": 2}, "on_each_pair's_order": {"agree": 15, "disagree": 0}}, "r²SCAN against r²SCAN+rVV10": {"on_each_member's_sign": {"agree": 6, "disagree": 0}, "on_each_pair's_order": {"agree": 15, "disagree": 0}, "mean_difference": 11.8, "mean_absolute_difference_as_percent_of_the_mean_size": 23.5, "mean_absolute_difference_in_changes_between_members_as_percent_of_their_mean_size": 8.1}, "PBEsol against r²SCAN+rVV10": {"on_each_member's_sign": {"agree": 6, "disagree": 0}, "on_each_pair's_order": {"agree": 15, "disagree": 0}, "mean_difference": 7.63, "mean_absolute_difference_as_percent_of_the_mean_size": 15.1, "mean_absolute_difference_in_changes_between_members_as_percent_of_their_mean_size": 8.4}, "LDA against r²SCAN+rVV10": {"on_each_member's_sign": {"agree": 5, "disagree": 1}, "on_each_pair's_order": {"agree": 15, "disagree": 0}, "mean_difference": -1.02, "mean_absolute_difference_as_percent_of_the_mean_size": 11.0, "mean_absolute_difference_in_changes_between_members_as_percent_of_their_mean_size": 17.5}, "HSE06 against r²SCAN+rVV10": {"on_each_member's_sign": {"agree": 5, "disagree": 1}, "on_each_pair's_order": {"agree": 15, "disagree": 0}, "mean_difference": 18.6, "mean_absolute_difference_as_percent_of_the_mean_size": 37.0, "mean_absolute_difference_in_changes_between_members_as_percent_of_their_mean_size": 7.0}}}, {"quantity": "the barrier to one step of the whole wall, in mJ/m²", "methods_and_checks": ["Plane-wave PAW DFT at 0 K in the DFT code. r²SCAN+rVV10, r²SCAN and PBEsol each have their own structures, and the LDA and HSE06 are single points on the first's, scaled to their own lattices. These barriers are for a periodic cell, and none has been checked against a measurement. In AlN eight defects' effects on one changed by 100% of their mean size, on average, in a cell of twice the area."], "members": [{"member": "−3%", "note": "In r²SCAN: The band passes a form that lies at least 52 meV below both its ends (14% of its height), which the values leave out. In PBEsol: The band passes a form that lies at least 48 meV below both its ends (13% of its height), which the values leave out. The barrier counts from the wall's own form, and a band can pass a monoclinic layer that lies lower than its images show.", "r²SCAN": 195.0, "PBEsol": 192.3, "LDA": 213.6, "HSE06": 223.3}, {"member": "−2%", "note": "In r²SCAN: The band passes a form that lies at least 35 meV below both its ends (9% of its height), which the values leave out. In PBEsol: The band passes a form that lies at least 30 meV below both its ends (8% of its height), which the values leave out. The barrier counts from the wall's own form, and a band can pass a monoclinic layer that lies lower than its images show.", "r²SCAN": 218.5, "PBEsol": 210.4, "LDA": 231.3, "HSE06": 243.4}, {"member": "−1%", "note": "In r²SCAN: The band passes a form that lies at least 26 meV below both its ends (6% of its height), which the values leave out. In PBEsol: The band passes a form that lies at least 23 meV below both its ends (6% of its height), which the values leave out. The barrier counts from the wall's own form, and a band can pass a monoclinic layer that lies lower than its images show.", "r²SCAN": 233.6, "PBEsol": 222.7, "LDA": 238.9, "HSE06": 255.0}, {"member": "0%", "note": "The barrier counts from the wall's own form, and a band can pass a monoclinic layer that lies lower than its images show.", "PBEsol": 231.5, "LDA": 244.8, "HSE06": 266.7}, {"member": "+1%", "note": "The barrier counts from the wall's own form, and a band can pass a monoclinic layer that lies lower than its images show.", "r²SCAN+rVV10": 248.1, "r²SCAN": 257.1, "LDA": 253.2, "HSE06": 280.3}, {"member": "+2%", "note": "The barrier counts from the wall's own form, and a band can pass a monoclinic layer that lies lower than its images show.", "r²SCAN+rVV10": 257.8, "r²SCAN": 268.9, "LDA": 255.4, "HSE06": 294.4}]}]}